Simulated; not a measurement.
{"formula": "CaTi4(AsO4)6", "space_group": "R-3", "property": "Bader charges", "method": {"name": "r²SCAN, with Bader's analysis of the density", "program": "our DFT code", "known_error": "In our tests on over 100 crystals, our DFT code's and VASP's mean charges of an element differed by 0.01 e in the median, and by about 0.3 e at most, in perchlorates, where our DFT code's match a calculation with all the electrons."}, "notes": ["Sites are numbered by element in the order of the structure's list, and are given only where an element's atoms differ by 0.05 e or more.", "A Bader charge is not an oxidation state: in a salt it's usually smaller, and in an alloy it also counts how the atoms share the space.", "Our own script averages the atoms' charges, and gives any maximum of the density on a bond between two like atoms of a non-metal or metalloid to those atoms.", "The remaining notes are on the crystal's structure and ground state.", "In a wide-gap oxide of Ti, V, Nb, Ta, Mo or W, the gap in r²SCAN is typically 0 to 15% below the measured edge of absorption, by our tests."], "values": {"mean_charges_e": {"Ca": 1.69, "Ti": 2.44, "As": 2.91, "O": -1.21}, "charges_of_unlike_sites_e": {"O1": -1.18, "O2": -1.25, "O3": -1.17, "O4": -1.21}, "mean_basin_volumes_Å3": {"Ca": 13.3, "Ti": 6.8, "As": 7.6, "O": 16.0}}, "structure": {"cell": {"a": 8.62, "c": 22.641}, "sites": [["Ca", "3a", 0, 0, 0], ["Ti", "6c", 0, 0, 0.1452], ["Ti", "6c", 0, 0, 0.3578], ["As", "18f", 0.0049, 0.2836, 0.7474], ["O", "18f", -0.0027, 0.185, 0.8125], ["O", "18f", 0.0214, 0.1827, 0.0841], ["O", "18f", 0.0854, 0.2163, 0.4025], ["O", "18f", 0.09, 0.2122, 0.6943]], "relaxed_in": "r²SCAN", "starting_structure": "a guess, made by putting other elements into another crystal's structure, and relaxing or resizing it with learned potentials"}, "ground_state": {"method": "r²SCAN", "program": "our DFT code", "energy_above_hull_meV_per_atom": 0, "magnetic_order": "none"}, "notes_on_the_results": {"notes": ["The basins leave out 3% of the cell, where the density is under 0.001 electrons per bohr³."]}, "run_times": {"this_property": ["Our DFT code, r²SCAN single point with Bader charges (35 atoms, 98 k-points): 21 s on 16 vCPUs (AMD EPYC)."]}}